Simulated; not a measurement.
{"subject": "Diffusion of P along the coincidence interface of Cu(111) with β-Si3N4(0001)", "series": ["Solutes and the host's own atoms diffusing along the coincidence interface of Cu(111) with β-Si3N4(0001), in which the moving element changes", "Diffusion of P along interfaces of Cu (fcc), in which the liner or cap changes"], "method": "Plane-wave PAW r²SCAN, at a cutoff of 510 eV, with no spin–orbit coupling, zero-point energy, tunnelling or entropy. The periodic cell has 116 sites and one defect, 7.6 Å from its images. Its size is fixed, as are the atoms at its second interface, 14.0 Å away through the Cu and 11.9 Å on the other side. The perfect crystal's cell has 108 sites, and meshes that are about as dense. A learned potential proposed the defect's forms and the hops between them, some of several atoms at once, from 4.5 Å into the Cu, where heights are negative, to 1.0 Å beyond the interface. The guest wasn't tried on the sites of the Si3N4 or inside that, where it may lie lower. An optimiser of ours then relaxed on r²SCAN's forces the forms that might be lowest, and the forms and saddles of the lowest routes, aiming at 0.03 eV/Å, on 6 k-points and with a Gaussian smearing of 0.25 eV. Those runs had no spin. It passed by those of the host's hops that the potential, corrected by the case's DFT results, put about 0.3 eV or more under their route's top. For some lesser hop it found only a path that stays under the route's top, and no saddle. Hops in which atoms pass from site to site in a ring round the cell were left out. Each relaxed hop was traced from end to end, in steps that move no atom by more than about 1 Å, so a short one may have no points but its ends and its top. No frequencies were calculated. Each energy is a single point on 42 k-points, with a search for lower electronic states, extrapolated from a smearing of 0.15 eV. There the program solves a few k-points and interpolates to the rest, and the search's trials take a coarser mesh. The other methods are such single points on r²SCAN's deciding structures, on 42 k-points, scaled to their own volume of Cu: PBEsol (480 eV, lengths × 0.9964) and RPBE (480 eV, lengths × 1.0269). Lengths, charges and moments are r²SCAN's. A route is a chain of hops that carries P on without end, at least partly along the named direction, and its migration barrier is its highest point over that defect's lowest form. A guest and its vacancy or extra atom travel together, within about half the cell's width, so routes on which they part are left out. Each activation energy counts from the lowest state in its own cell, so where the interface binds the mover it can have a higher one than the crystal and still carry more. An activation energy adds the cost of forming that defect from the lowest state of P in the same cell, with the host's atoms taken from or given to the perfect crystal.", "known_errors": "In random cases without a gap, a second search, twice as hard and on another potential, changed the easiest direction's value by 0.03 eV on average (2% of the mean value), and by over 0.1 eV in 4 of 32, and the other direction's by 0.02 eV on average (1% of the mean value), and by over 0.1 eV in 3 of 32. In tests, mostly of metals' grain boundaries, a new search in a cell of about twice the area changed the easiest direction's value by 0.15 eV on average (8% of the mean value), and by over 0.1 eV in 7 of 12, and the other direction's by 0.13 eV on average (6% of the mean value), and by over 0.1 eV in 3 of 11. One ordered boundary or interface at 0 K isn't a real one, which is more disordered and has many routes.", "lab_check": "This sort missed its lab check, of activation energies along wires' interfaces. Differences between liners or caps were off by 0.39 eV, or 128% of their measured size. Real liners and caps are often amorphous, and ours are crystals.", "clean_interface": {"method": "r²SCAN", "surface_cells_of_wire_and_partner": [9, 1], "angle_between_their_shortest_lattice_vectors_deg": 0.0, "wire_strain_percent": 0, "partner_principal_strains_percent": [-0.3, -0.3], "wire_thickness_A": 14.0, "partner_thickness_A": 11.8, "wire_atoms_in_a_full_layer": 9, "wire_atoms_added_at_the_interface": -3, "wires_outer_layers": [{"atoms": 6, "spacing_from_the_partners_first_layer_A": 1.36}], "pairs_across_the_interface": {"Cu-N": {"shortest_A": 2.0, "within_2.44_A": {"pairs_per_nm2": 12.0, "mean_A": 2.01}}, "Cu-Si": {"shortest_A": 2.43, "within_2.92_A": {"pairs_per_nm2": 12.0, "mean_A": 2.51}}}, "work_of_parting_one_layer_within_the_wire_J_m2": 2.68, "found_by": "learned potentials' searches over translations and the number of the wire's atoms, with the lowest forms relaxed in r²SCAN. The orientation and termination were chosen, and the interface was kept sharp."}, "doubts": ["Some of these results are doubtful; see the notes after them."], "in_the_perfect_crystal": [{"defect": "P on a site", "searched": {"PET-MAD": {"starts": 5, "forms": 1}, "r²SCAN": {"forms": 1}}, "forms": [{"form": "A", "P": {"neighbours_A": {"Cu": [2.53, 2.53, 2.53, 2.53, 2.53, 2.53, 2.53, 2.53, 2.53, 2.53, 2.53, 2.53]}, "next_atom_beyond_those_A": 3.6, "Voronoi_volume_A3": 11.4, "from_the_nearest_Cu_site_A": 0.0, "Bader_charge_e": -0.57}, "over_the_lowest_form_eV": {"r²SCAN": 0.0}}], "lowest_form_over_the_lowest_state_of_P_here_eV": {"r²SCAN": 0.0, "PBEsol": 0.0, "RPBE": 0.0}}, {"defect": "P in place of Cu, with one Cu vacancy", "searched": {"PET-MAD": {"starts": 20, "forms": 5, "paths": 9}, "r²SCAN": {"forms": 1, "paths": 2}}, "forms": [{"form": "A", "P": {"neighbours_A": {"Cu": [2.48, 2.48, 2.48, 2.48, 2.5, 2.53, 2.53, 2.53, 2.53, 2.53, 2.54]}, "next_atom_beyond_those_A": 3.59, "Voronoi_volume_A3": 12.0, "from_the_nearest_Cu_site_A": 0.01, "Bader_charge_e": -0.57}, "emptiest_Cu_site_before_it_was_emptied": {"neighbours_A": {"Cu": [2.53, 2.53, 2.53, 2.53, 2.53, 2.53, 2.53, 2.53, 2.53, 2.53, 2.53, 2.53]}, "next_atom_beyond_those_A": 3.58, "Voronoi_volume_A3": 11.4}, "nearest_atom_to_that_site_now_A": 2.47, "P_to_that_A": 2.52, "over_the_lowest_form_eV": {"r²SCAN": 0.0}}], "lowest_form_over_the_lowest_state_of_P_here_eV": {"r²SCAN": 0.88, "PBEsol": 1.01, "RPBE": 0.78}, "main_hops": [{"hop": 1, "between_forms": ["A", "A"], "atoms_that_move_A": [["P", 2.52]], "P_at_the_top": {"neighbours_A": {"Cu": [2.25, 2.25, 2.26, 2.26]}, "next_atom_beyond_those_A": 2.73, "Voronoi_volume_A3": 14.1, "Bader_charge_e": -0.41}, "top_over_its_two_ends_eV": {"r²SCAN": [0.6, 0.6]}, "top_over_the_lowest_form_eV": {"r²SCAN": 0.6}}, {"hop": 2, "between_forms": ["A", "A"], "atoms_that_move_A": [["Cu", 2.42]], "Cu_at_the_top": {"neighbours_A": {"P": [2.25], "Cu": [2.34, 2.36, 2.37, 2.68, 2.68, 2.79, 2.79]}, "next_atom_beyond_those_A": 3.22, "Voronoi_volume_A3": 14.4, "Bader_charge_e": 0.15}, "top_over_its_two_ends_eV": {"r²SCAN": [0.62, 0.62]}, "top_over_the_lowest_form_eV": {"r²SCAN": 0.62}}], "lowest_route_in_any_direction": {"hops_in_a_repeat": 4, "repeat_A": 2.53, "highest_hop": 2, "migration_barrier_eV": {"r²SCAN": 0.62, "PBEsol": 0.63, "RPBE": 0.51}}}, {"defect": "P as an interstitial, or on a site beside an interstitial Cu atom", "searched": {"PET-MAD": {"starts": 59, "forms": 5, "paths": 168}, "r²SCAN": {"forms": 1, "paths": 2, "further_tops_looked_at": 1}}, "forms": [{"form": "A", "P": {"neighbours_A": {"Cu": [2.06, 2.15, 2.15, 2.15, 2.16, 2.39]}, "next_atom_beyond_those_A": 2.72, "Voronoi_volume_A3": 9.7, "from_the_nearest_Cu_site_A": 1.21, "Bader_charge_e": -0.43}, "host_atoms_well_off_their_sites": 1, "over_the_lowest_form_eV": {"r²SCAN": 0.0}}], "lowest_form_over_the_lowest_state_of_P_here_eV": {"r²SCAN": 2.29, "PBEsol": 2.42, "RPBE": 1.87}, "main_hops": [{"hop": 1, "between_forms": ["A", "A"], "atoms_that_move_A": [["P", 1.71], ["Cu", 1.21]], "P_at_the_top": {"neighbours_A": {"Cu": [2.02, 2.02, 2.27, 2.28, 2.28, 2.28]}, "next_atom_beyond_those_A": 2.79, "Voronoi_volume_A3": 9.8, "Bader_charge_e": -0.4}, "top_over_its_two_ends_eV": {"r²SCAN": [0.63, 0.63]}, "top_over_the_lowest_form_eV": {"r²SCAN": 0.63}}], "lowest_route_in_any_direction": {"hops_in_a_repeat": 2, "repeat_A": 2.53, "highest_hop": 1, "migration_barrier_eV": {"r²SCAN": 0.63, "PBEsol": 0.64, "RPBE": 0.55}}}], "at_the_interface": [{"defect": "P on a site", "searched": {"PET-MAD": {"starts": 21, "forms": 6}, "r²SCAN": {"forms": 2}}, "forms": [{"form": "A", "P": {"height_A": -2.87, "neighbours_A": {"Cu": [2.41, 2.41, 2.44, 2.45, 2.46, 2.47, 2.48, 2.55, 2.6, 2.6]}, "next_atom_beyond_those_A": 3.48, "Voronoi_volume_A3": 12.4, "from_the_nearest_Cu_site_A": 0.14, "Bader_charge_e": -0.58}, "over_the_lowest_form_eV": {"r²SCAN": 0.0}}], "lowest_form_over_the_lowest_state_of_P_here_eV": {"r²SCAN": 0.0, "PBEsol": 0.0, "RPBE": 0.0}}, {"defect": "P in place of Cu, with one Cu vacancy", "searched": {"PET-MAD": {"starts": 102, "forms": 79, "paths": 285}, "r²SCAN": {"forms": 14, "paths": 11, "further_tops_looked_at": 4}}, "forms": [{"form": "A", "P": {"height_A": -0.64, "neighbours_A": {"N": [1.76]}, "next_atom_beyond_those_A": 2.26, "Voronoi_volume_A3": 12.3, "from_the_nearest_Cu_site_A": 0.38, "Bader_charge_e": 0.04}, "emptiest_Cu_site_before_it_was_emptied": {"height_A": -0.68, "neighbours_A": {"N": [2.01]}, "next_atom_beyond_those_A": 2.46, "Voronoi_volume_A3": 12.8}, "nearest_atom_to_that_site_now_A": 2.12, "P_to_that_A": 2.34, "over_the_lowest_form_eV": {"r²SCAN": 0.0}}, {"form": "B", "P": {"height_A": -2.91, "neighbours_A": {"Cu": [2.36, 2.38, 2.39, 2.41, 2.45, 2.47, 2.5, 2.53, 2.6]}, "next_atom_beyond_those_A": 3.42, "Voronoi_volume_A3": 13.1, "from_the_nearest_Cu_site_A": 0.21, "Bader_charge_e": -0.57}, "emptiest_Cu_site_before_it_was_emptied": {"height_A": -2.75, "neighbours_A": {"Cu": [2.49, 2.49, 2.51, 2.51, 2.51, 2.51, 2.51, 2.51, 2.52, 2.56]}, "next_atom_beyond_those_A": 3.47, "Voronoi_volume_A3": 13.0}, "nearest_atom_to_that_site_now_A": 2.43, "P_to_that_A": 2.63, "over_the_lowest_form_eV": {"r²SCAN": 0.03}}, {"form": "C", "P": {"height_A": -2.89, "neighbours_A": {"Cu": [2.38, 2.39, 2.39, 2.39, 2.42, 2.48, 2.51, 2.57, 2.64]}, "next_atom_beyond_those_A": 3.48, "Voronoi_volume_A3": 13.3, "from_the_nearest_Cu_site_A": 0.15, "Bader_charge_e": -0.56}, "emptiest_Cu_site_before_it_was_emptied": {"height_A": -2.75, "neighbours_A": {"Cu": [2.49, 2.49, 2.51, 2.51, 2.51, 2.51, 2.51, 2.51, 2.52, 2.56]}, "next_atom_beyond_those_A": 3.47, "Voronoi_volume_A3": 13.0}, "nearest_atom_to_that_site_now_A": 2.37, "P_to_that_A": 2.49, "over_the_lowest_form_eV": {"r²SCAN": 0.06}}, {"form": "D", "P": {"height_A": -2.86, "neighbours_A": {"Cu": [2.35, 2.36, 2.4, 2.43, 2.45, 2.47, 2.49, 2.54, 2.57]}, "next_atom_beyond_those_A": 3.5, "Voronoi_volume_A3": 12.7, "from_the_nearest_Cu_site_A": 0.12, "Bader_charge_e": -0.57}, "emptiest_Cu_site_before_it_was_emptied": {"height_A": -2.71, "neighbours_A": {"Cu": [2.5, 2.5, 2.51, 2.51, 2.52, 2.53, 2.53, 2.54, 2.54, 2.55, 2.55, 2.56]}, "next_atom_beyond_those_A": 3.55, "Voronoi_volume_A3": 11.4}, "nearest_atom_to_that_site_now_A": 2.42, "P_to_that_A": 2.52, "over_the_lowest_form_eV": {"r²SCAN": 0.35}}, {"form": "E", "P": {"height_A": -2.67, "neighbours_A": {"Cu": [2.39, 2.46, 2.48, 2.5, 2.5, 2.5, 2.55, 2.55, 2.57, 2.59, 2.6]}, "next_atom_beyond_those_A": 3.59, "Voronoi_volume_A3": 12.1, "from_the_nearest_Cu_site_A": 0.09, "Bader_charge_e": -0.58}, "emptiest_Cu_site_before_it_was_emptied": {"height_A": -0.68, "neighbours_A": {"N": [2.01]}, "next_atom_beyond_those_A": 2.46, "Voronoi_volume_A3": 12.8}, "nearest_atom_to_that_site_now_A": 2.08, "P_to_that_A": 2.51, "over_the_lowest_form_eV": {"r²SCAN": 0.36}}, {"form": "F", "P": {"height_A": -2.63, "neighbours_A": {"Cu": [2.35, 2.43, 2.47, 2.5, 2.5, 2.51, 2.54, 2.58, 2.59, 2.62, 2.68]}, "next_atom_beyond_those_A": 3.55, "Voronoi_volume_A3": 12.1, "from_the_nearest_Cu_site_A": 0.13, "Bader_charge_e": -0.59}, "emptiest_Cu_site_before_it_was_emptied": {"height_A": -2.75, "neighbours_A": {"Cu": [2.49, 2.49, 2.51, 2.51, 2.51, 2.51, 2.51, 2.51, 2.52, 2.56]}, "next_atom_beyond_those_A": 3.47, "Voronoi_volume_A3": 13.0}, "nearest_atom_to_that_site_now_A": 2.39, "P_to_that_A": 2.44, "over_the_lowest_form_eV": {"r²SCAN": 0.4}}, {"form": "G", "P": {"height_A": -2.61, "neighbours_A": {"Cu": [2.37, 2.39, 2.45, 2.5, 2.52, 2.52, 2.53, 2.57, 2.59, 2.6, 2.63]}, "next_atom_beyond_those_A": 3.57, "Voronoi_volume_A3": 11.8, "from_the_nearest_Cu_site_A": 0.1, "Bader_charge_e": -0.58}, "emptiest_Cu_site_before_it_was_emptied": {"height_A": -0.68, "neighbours_A": {"N": [2.0]}, "next_atom_beyond_those_A": 2.41, "Voronoi_volume_A3": 12.2}, "nearest_atom_to_that_site_now_A": 1.99, "P_to_that_A": 2.42, "over_the_lowest_form_eV": {"r²SCAN": 0.81}}], "lowest_form_over_the_lowest_state_of_P_here_eV": {"r²SCAN": 0.6, "PBEsol": 0.7, "RPBE": 0.42}, "main_hops": [{"hop": 1, "between_forms": ["one that isn't listed", "D"], "atoms_that_move_A": [["Cu", 2.42]], "Cu_at_the_top": {"height_A": -2.7, "neighbours_A": {"P": [2.28], "Cu": [2.32, 2.35, 2.4, 2.54, 2.7, 2.72]}, "next_atom_beyond_those_A": 3.16, "Voronoi_volume_A3": 14.7, "Bader_charge_e": 0.14}, "top_over_the_lowest_form_eV": {"r²SCAN": 0.94}}, {"hop": 2, "between_forms": ["one that isn't listed", "G"], "atoms_that_move_A": [["Cu", 2.09]], "Cu_at_the_top": {"height_A": -0.77, "neighbours_A": {"Si": [2.31], "P": [2.35], "Cu": [2.43, 2.55, 2.69, 2.88], "N": [2.54, 2.62]}, "next_atom_beyond_those_A": 3.11, "Voronoi_volume_A3": 14.3, "Bader_charge_e": 0.16}, "top_over_the_lowest_form_eV": {"r²SCAN": 0.95}}, {"hop": 3, "between_forms": ["D", "F"], "atoms_that_move_A": [["P", 2.44]], "P_at_the_top": {"height_A": -2.91, "neighbours_A": {"Cu": [2.21, 2.22, 2.24, 2.31, 2.51, 2.53]}, "next_atom_beyond_those_A": 2.89, "Voronoi_volume_A3": 14.0, "Bader_charge_e": -0.44}, "top_over_its_two_ends_eV": {"r²SCAN": [0.62, 0.57]}, "top_over_the_lowest_form_eV": {"r²SCAN": 0.97}}, {"hop": 4, "between_forms": ["E", "G"], "atoms_that_move_A": [["Cu", 2.44]], "Cu_at_the_top": {"height_A": -0.95, "neighbours_A": {"N": [1.86], "P": [2.17]}, "next_atom_beyond_those_A": 2.42, "Voronoi_volume_A3": 14.3, "Bader_charge_e": 0.37}, "top_over_its_two_ends_eV": {"r²SCAN": [0.64, 0.2]}, "top_over_the_lowest_form_eV": {"r²SCAN": 1.01}}], "lowest_route_along_[-101]": {"hops_in_a_repeat": 15, "repeat_A": {"[-101]": 3.79, "[1-21]": 6.57}, "highest_hop": 4, "migration_barrier_eV": {"r²SCAN": 1.01, "PBEsol": 1.0, "RPBE": 0.89}}, "lowest_route_along_[1-21]": {"hops_in_a_repeat": 15, "repeat_A": {"[-101]": 3.79, "[1-21]": 6.57}, "highest_hop": 4, "migration_barrier_eV": {"r²SCAN": 1.01, "PBEsol": 1.0, "RPBE": 0.89}}}, {"defect": "P as an interstitial, or on a site beside an interstitial Cu atom", "searched": {"PET-MAD": {"starts": 185, "forms": 33, "paths": 171}, "r²SCAN": {"forms": 6, "paths": 2, "further_tops_looked_at": 6}}, "forms": [{"form": "A", "P": {"height_A": -1.31, "neighbours_A": {"Cu": [2.18, 2.18, 2.25, 2.26, 2.36], "Si": [2.21]}, "next_atom_beyond_those_A": 2.74, "Voronoi_volume_A3": 11.3, "from_the_nearest_Cu_site_A": 1.82, "Bader_charge_e": -0.93}, "over_the_lowest_form_eV": {"r²SCAN": 0.0}}, {"form": "B", "P": {"height_A": -3.08, "neighbours_A": {"Cu": [2.16, 2.28, 2.3, 2.34, 2.43, 2.45, 2.48, 2.57, 2.67, 2.77, 2.88]}, "next_atom_beyond_those_A": 3.29, "Voronoi_volume_A3": 10.8, "from_the_nearest_Cu_site_A": 0.42, "Bader_charge_e": -0.53}, "Cu_atom_farthest_off_a_site": {"height_A": -1.28, "neighbours_A": {"N": [2.01], "P": [2.16], "Si": [2.34], "Cu": [2.36, 2.52, 2.59, 2.6]}, "next_atom_beyond_those_A": 2.8, "Voronoi_volume_A3": 12.3, "from_the_nearest_Cu_site_A": 1.74}, "P_to_that_A": 2.16, "host_atoms_well_off_their_sites": 1, "over_the_lowest_form_eV": {"r²SCAN": 0.03}}, {"form": "C", "P": {"height_A": -3.01, "neighbours_A": {"Cu": [2.2, 2.32, 2.34, 2.34, 2.45, 2.52, 2.53, 2.55, 2.55, 2.67, 2.88]}, "next_atom_beyond_those_A": 3.37, "Voronoi_volume_A3": 11.0, "from_the_nearest_Cu_site_A": 0.27, "Bader_charge_e": -0.55}, "Cu_atom_farthest_off_a_site": {"height_A": -1.29, "neighbours_A": {"N": [2.02], "P": [2.2], "Cu": [2.29, 2.57, 2.57, 2.6, 2.65], "Si": [2.33]}, "next_atom_beyond_those_A": 2.99, "Voronoi_volume_A3": 12.3, "from_the_nearest_Cu_site_A": 1.89}, "P_to_that_A": 2.2, "host_atoms_well_off_their_sites": 1, "over_the_lowest_form_eV": {"r²SCAN": 0.1}}, {"form": "D", "P": {"height_A": -1.24, "neighbours_A": {"Cu": [2.24, 2.27, 2.37, 2.4, 2.41, 2.45, 2.47, 2.65], "N": [2.84]}, "next_atom_beyond_those_A": 3.14, "Voronoi_volume_A3": 12.4, "from_the_nearest_Cu_site_A": 0.69, "Bader_charge_e": -0.42}, "Cu_atom_farthest_off_a_site": {"height_A": -1.15, "neighbours_A": {"N": [2.05], "Si": [2.23], "Cu": [2.25, 2.39, 2.62, 2.64], "P": [2.41]}, "next_atom_beyond_those_A": 2.74, "Voronoi_volume_A3": 12.6, "from_the_nearest_Cu_site_A": 1.77}, "P_to_that_A": 2.41, "host_atoms_well_off_their_sites": 1, "over_the_lowest_form_eV": {"r²SCAN": 0.88}}, {"form": "E", "P": {"height_A": -0.74, "neighbours_A": {"N": [1.83]}, "next_atom_beyond_those_A": 2.42, "Voronoi_volume_A3": 12.2, "from_the_nearest_Cu_site_A": 0.4, "Bader_charge_e": 0.19}, "Cu_atom_farthest_off_a_site": {"height_A": -1.18, "neighbours_A": {"N": [2.05], "Cu": [2.23, 2.34, 2.52, 2.59], "Si": [2.24], "P": [2.42]}, "next_atom_beyond_those_A": 2.79, "Voronoi_volume_A3": 12.0, "from_the_nearest_Cu_site_A": 1.81}, "P_to_that_A": 2.42, "host_atoms_well_off_their_sites": 1, "over_the_lowest_form_eV": {"r²SCAN": 0.92}}], "lowest_form_over_the_lowest_state_of_P_here_eV": {"r²SCAN": 0.46, "PBEsol": 0.45, "RPBE": 0.07}, "main_hops": [{"hop": 1, "between_forms": ["D", "E"], "atoms_that_move_A": [["P", 2.18], ["Cu", 2.16], ["Cu", 1.98]], "P_at_the_top": {"height_A": -1.27, "neighbours_A": {"Cu": [2.17, 2.19, 2.2, 2.21, 2.24, 2.25]}, "next_atom_beyond_those_A": 2.76, "Voronoi_volume_A3": 11.1, "Bader_charge_e": -0.38}, "top_over_its_two_ends_eV": {"r²SCAN": [0.51, 0.47]}, "top_over_the_lowest_form_eV": {"r²SCAN": 1.39}}], "lowest_route_along_[-101]": {"hops_in_a_repeat": 6, "repeat_A": {"[-101]": 3.79, "[1-21]": 6.57}, "highest_hop": 1, "migration_barrier_eV": {"r²SCAN": 1.39, "PBEsol": 1.51, "RPBE": 1.16}}, "lowest_route_along_[1-21]": {"hops_in_a_repeat": 6, "repeat_A": {"[-101]": 3.79, "[1-21]": 6.57}, "highest_hop": 1, "migration_barrier_eV": {"r²SCAN": 1.39, "PBEsol": 1.51, "RPBE": 1.16}}}], "result": {"in the perfect crystal": {"carried_in_r²SCAN_by": "P in place of Cu, with one Cu vacancy", "activation_energy_eV": {"r²SCAN": 1.5, "PBEsol": 1.64, "RPBE": 1.29}}, "along [-101]": {"carried_in_r²SCAN_by": "P in place of Cu, with one Cu vacancy", "activation_energy_eV": {"r²SCAN": 1.6, "PBEsol": 1.7, "RPBE": 1.23}}, "along [1-21]": {"carried_in_r²SCAN_by": "P in place of Cu, with one Cu vacancy", "activation_energy_eV": {"r²SCAN": 1.6, "PBEsol": 1.7, "RPBE": 1.23}}, "segregation_energy_eV_negative_if_bound": {"r²SCAN": -0.53, "PBEsol": -0.47, "RPBE": -0.43}, "easiest_top_over_the_lowest_state_in_the_perfect_crystal_eV": {"r²SCAN": 1.08, "PBEsol": 1.22, "RPBE": 0.8}, "easiest_direction_less_the_perfect_crystal_eV": {"r²SCAN": 0.1, "PBEsol": 0.06, "RPBE": -0.07}, "agreement": "The methods disagree on the sign. In RPBE the activation energy is lower along the interface. In r²SCAN and PBEsol the activation energy is higher along the interface. They span 0.17 eV, or 170% of the largest.", "with_the_segregation_energy_counted": {"about": "That difference plus the segregation energy is the change in the activation energy of the flux of P, while it's dilute and in equilibrium with the perfect crystal. A strongly bound one soon fills its sites, and then gains less.", "easiest_direction_less_the_perfect_crystal_eV": {"r²SCAN": -0.43, "PBEsol": -0.42, "RPBE": -0.5}, "agreement": "The methods agree on the sign. In r²SCAN, PBEsol and RPBE that flux has a lower activation energy along the interface. They span 0.08 eV, or 16% of the largest."}, "log10_rates": {"about": "The common logarithm of (kT/h) exp(−E/kT), per second, with that activation energy as E. The prefactor is assumed, and entropies and correlation are left out, so it may be off by a few powers of ten.", "at_100_C": {"easiest direction": {"r²SCAN": -8.7, "PBEsol": -10.1, "RPBE": -3.7, "spread": 6.4}, "perfect crystal": {"r²SCAN": -7.4, "PBEsol": -9.3, "RPBE": -4.5, "spread": 4.8}}, "at_400_C": {"easiest direction": {"r²SCAN": 1.2, "PBEsol": 0.4, "RPBE": 3.9, "spread": 3.5}, "perfect crystal": {"r²SCAN": 1.9, "PBEsol": 0.9, "RPBE": 3.5, "spread": 2.6}}}}, "structures": {"of": "P in place of Cu, with one Cu vacancy, at the interface, relaxed in r²SCAN", "cell_A": [[7.5849, 0.0, 0.0], [-3.7924, 6.5687, 0.0], [0.0, 0.0, 25.8632]], "interface_at_z_A": 12.93, "symbols": "Si Si Si N N N N Si Si Si N N N N Cu Cu Cu Cu Cu Cu Cu Cu Cu Si Si Si N N N N Si Si Si N N N N Si Si Si N N N N Si Si Si N N N N Si Si Si N N N N Si Si Si N N N N Cu Cu Cu Cu Cu Cu Cu Cu Cu Cu Cu Cu Cu Cu Cu Cu Cu Cu Cu Cu Cu Cu Cu Cu Cu Cu Cu Cu Cu Cu Cu Cu Cu Cu Cu Cu Cu Cu Cu Cu Cu Cu Cu Cu Cu Cu Cu Cu Cu P", "lowest_form_A": [[0.22, 2.67, 22.4], [1.38, 5.42, 22.4], [-1.58, 5.06, 22.4], [0.01, 4.39, 22.44], [6.22, 1.98, 22.35], [2.78, 4.4, 22.35], [2.4, 0.21, 22.35], [3.6, 3.95, 23.8], [2.38, 1.15, 23.8], [5.42, 1.49, 23.8], [3.8, 2.2, 23.8], [-2.41, 4.61, 23.84], [1.02, 2.18, 23.84], [1.41, 6.37, 23.84], [2.53, 3.04, 25.83], [1.3, 5.21, 25.47], [3.7, 0.68, 25.83], [5.16, 2.87, 25.83], [3.75, 5.14, 25.85], [6.37, 0.77, 25.85], [0.07, 2.86, 25.47], [-1.35, 5.09, 25.47], [1.28, 0.68, 25.85], [0.32, 2.67, 13.57], [1.44, 5.46, 13.64], [-1.62, 5.07, 13.58], [0.02, 4.42, 13.45], [6.33, 1.85, 13.61], [2.77, 4.37, 13.61], [2.41, 0.2, 13.67], [3.62, 3.9, 15.05], [2.42, 1.17, 15.08], [5.42, 1.5, 15.08], [3.83, 2.18, 14.98], [-2.37, 4.57, 15.09], [1.05, 2.22, 15.11], [1.42, 6.35, 15.12], [0.22, 2.68, 16.55], [1.42, 5.4, 16.56], [-1.56, 5.07, 16.54], [0.02, 4.39, 16.52], [6.23, 1.96, 16.54], [2.82, 4.39, 16.53], [2.39, 0.23, 16.54], [3.62, 3.91, 17.99], [2.42, 1.17, 18.0], [5.4, 1.51, 18.0], [3.81, 2.19, 17.98], [-2.39, 4.62, 18.0], [1.02, 2.19, 18.01], [1.44, 6.35, 18.01], [0.22, 2.67, 19.47], [1.4, 5.42, 19.47], [-1.57, 5.07, 19.46], [0.02, 4.39, 19.47], [6.22, 1.96, 19.45], [2.81, 4.4, 19.45], [2.4, 0.22, 19.45], [3.61, 3.91, 20.91], [2.41, 1.17, 20.91], [5.39, 1.51, 20.91], [3.8, 2.19, 20.92], [-2.4, 4.62, 20.92], [1.01, 2.19, 20.92], [1.42, 6.36, 20.92], [3.78, 2.2, 1.99], [2.47, 4.42, 1.97], [1.24, 6.57, 1.96], [-1.24, 2.22, 1.98], [-2.54, 4.38, 1.96], [-0.02, 0.01, 2.01], [1.24, 2.22, 1.95], [-0.02, 4.39, 1.68], [-1.28, 6.53, 1.97], [5.03, 1.47, 4.03], [3.74, 3.67, 4.03], [2.48, 5.86, 4.05], [-0.04, 1.48, 4.04], [-1.29, 3.68, 4.0], [-2.57, 5.85, 4.04], [2.48, 1.47, 4.02], [1.2, 3.67, 4.0], [-0.04, 5.83, 3.99], [-0.08, 2.94, 6.1], [-1.33, 5.13, 6.08], [1.19, 0.75, 6.09], [2.45, 2.94, 6.08], [1.19, 5.13, 6.09], [3.74, 0.74, 6.08], [5.0, 2.94, 6.09], [3.72, 5.14, 6.1], [6.26, 0.76, 6.12], [1.15, 2.21, 8.15], [-0.12, 4.41, 8.16], [2.44, 0.04, 8.13], [3.71, 2.19, 8.14], [2.43, 4.41, 8.13], [4.99, 0.03, 8.19], [6.22, 2.22, 8.23], [-2.63, 4.4, 8.14], [-0.09, 0.04, 8.2], [2.39, 1.51, 10.19], [1.1, 3.7, 10.16], [-0.1, 5.88, 10.17], [4.92, 1.52, 10.32], [3.66, 3.65, 10.14], [2.47, 5.81, 10.28], [-0.16, 1.5, 10.35], [-1.42, 3.73, 10.28], [-2.58, 5.87, 10.2], [2.3, 3.03, 12.17], [4.11, 4.86, 12.19], [1.15, 0.83, 12.24], [3.65, 0.8, 12.26], [5.91, 0.76, 12.29]], "top_of_the_easiest_route_A": [[0.22, 2.67, 22.4], [1.38, 5.42, 22.4], [-1.58, 5.06, 22.4], [0.01, 4.39, 22.44], [6.22, 1.98, 22.35], [2.78, 4.4, 22.35], [2.4, 0.21, 22.35], [3.6, 3.95, 23.8], [2.38, 1.15, 23.8], [5.42, 1.49, 23.8], [3.8, 2.2, 23.8], [-2.41, 4.61, 23.84], [1.02, 2.18, 23.84], [1.41, 6.37, 23.84], [2.53, 3.04, 25.83], [1.3, 5.21, 25.47], [3.7, 0.68, 25.83], [5.16, 2.87, 25.83], [3.75, 5.14, 25.85], [6.37, 0.77, 25.85], [0.07, 2.86, 25.47], [-1.35, 5.09, 25.47], [1.28, 0.68, 25.85], [0.27, 2.66, 13.6], [1.4, 5.45, 13.62], [-1.63, 4.99, 13.67], [0.0, 4.38, 13.52], [6.25, 1.98, 13.6], [2.72, 4.34, 13.65], [2.37, 0.09, 13.7], [3.57, 3.85, 15.09], [2.4, 1.1, 15.06], [5.4, 1.5, 15.05], [3.79, 2.14, 14.98], [-2.42, 4.53, 15.15], [1.02, 2.16, 15.1], [1.42, 6.35, 15.11], [0.2, 2.65, 16.54], [1.39, 5.39, 16.55], [-1.59, 5.05, 16.57], [0.0, 4.37, 16.52], [6.2, 1.95, 16.54], [2.78, 4.36, 16.55], [2.38, 0.2, 16.56], [3.6, 3.89, 18.01], [2.4, 1.15, 18.0], [5.38, 1.49, 17.99], [3.8, 2.17, 17.99], [-2.41, 4.6, 18.02], [1.0, 2.17, 18.0], [1.42, 6.34, 18.0], [0.2, 2.66, 19.46], [1.39, 5.41, 19.47], [-1.58, 5.06, 19.47], [0.0, 4.38, 19.47], [6.21, 1.95, 19.45], [2.79, 4.39, 19.46], [2.39, 0.21, 19.46], [3.6, 3.91, 20.91], [2.41, 1.17, 20.91], [5.38, 1.5, 20.9], [3.8, 2.19, 20.93], [-2.4, 4.61, 20.93], [1.01, 2.18, 20.92], [1.41, 6.35, 20.92], [3.8, 2.21, 1.99], [2.5, 4.43, 1.97], [1.27, 6.59, 1.96], [-1.21, 2.23, 1.97], [-2.5, 4.4, 1.95], [0.01, 0.02, 2.01], [1.27, 2.22, 1.95], [0.01, 4.4, 1.68], [-1.26, 6.55, 1.97], [5.08, 1.5, 4.02], [3.8, 3.7, 4.02], [2.53, 5.88, 4.03], [0.02, 1.51, 4.04], [-1.24, 3.7, 4.0], [-2.51, 5.87, 4.03], [2.53, 1.49, 4.02], [1.25, 3.7, 3.98], [0.01, 5.86, 3.98], [0.01, 2.98, 6.1], [-1.25, 5.17, 6.08], [1.27, 0.78, 6.1], [2.52, 2.98, 6.07], [1.27, 5.17, 6.06], [3.8, 0.78, 6.07], [5.07, 2.98, 6.08], [3.8, 5.17, 6.08], [6.34, 0.79, 6.1], [1.25, 2.24, 8.15], [0.0, 4.47, 8.14], [2.54, 0.07, 8.17], [3.8, 2.27, 8.12], [2.55, 4.48, 8.11], [5.08, 0.07, 8.12], [6.34, 2.25, 8.18], [-2.52, 4.47, 8.14], [0.01, 0.07, 8.19], [1.25, 3.76, 10.14], [0.08, 5.91, 10.22], [5.03, 1.57, 10.2], [3.83, 3.75, 10.24], [2.56, 5.92, 10.22], [0.02, 1.57, 10.42], [-1.23, 3.77, 10.17], [-2.48, 5.93, 10.28], [2.27, 3.0, 12.23], [5.95, 0.58, 12.21], [5.24, 3.08, 12.24], [3.9, 5.15, 12.26], [2.8, 0.65, 11.98], [2.53, 1.73, 10.12]]}, "notes_on_the_results": {"doubts": ["For P as an interstitial, or on a site beside an interstitial Cu atom, at the interface: its highest hop along [-101] moves 3 atoms at once, by 6.3 Å in all, in a cell only 7.6 Å wide, so its barrier may depend on that width.", "For P as an interstitial, or on a site beside an interstitial Cu atom, at the interface: its highest hop along [1-21] moves 3 atoms at once, by 6.3 Å in all, in a cell only 7.6 Å wide, so its barrier may depend on that width."]}, "run_times": ["search for forms and paths on the learned potential PET-MAD, 21 runs (107 to 117 atoms): 2 to 2,527 s each on 8 vCPUs (AMD EPYC, Intel Xeon).", "search for forms and paths on the learned potential PET-MAD, 2 runs (115 to 117 atoms): 1,751 to 3,165 s each on 16 vCPUs (AMD EPYC).", "force constants on the learned potential PET-MAD, from which DFT's optimiser starts, 13 runs (115 to 117 atoms): 36 to 192 s each on 8 vCPUs (AMD EPYC, Intel Xeon).", "r²SCAN relaxations of forms, paths and saddles in the DFT code, 17 runs (115 to 117 atoms): 11 to 121 s each on one H100.", "r²SCAN single point, with a search for lower electronic states, in the DFT code, 25 runs (107 to 117 atoms): 29 to 48 s each on one H100.", "PBEsol stresses of the perfect crystal, for its lattice, in the DFT code (1 atoms): 4 s on 16 vCPUs (AMD EPYC).", "PBEsol single point, with a search for lower electronic states, in the DFT code, 15 runs (107 to 117 atoms): 19 to 34 s each on one H100.", "RPBE stresses of the perfect crystal, for its lattice, in the DFT code (1 atoms): 5 s on 16 vCPUs (AMD EPYC).", "RPBE single point, with a search for lower electronic states, in the DFT code, 15 runs (107 to 117 atoms): 20 to 36 s each on one H100.", "r²SCAN single point, with a search for lower electronic states, in the DFT code (116 atoms): 39 s on one H200.", "PBEsol single point, with a search for lower electronic states, in the DFT code (116 atoms): 24 s on one H200.", "RPBE single point, with a search for lower electronic states, in the DFT code (116 atoms): 19 s on one H200.", "r²SCAN relaxations of forms, paths and saddles in the DFT code, 8 runs (107 to 109 atoms): 103 to 1,361 s each on 8 vCPUs (AMD EPYC, AMD EPYC 9755, Intel Xeon 6975P-C)."]}